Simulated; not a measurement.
{"formula": "Nb5Au4Si4", "space_group": "I4/m", "property": "Bader charges", "method": {"name": "r²SCAN, with Bader's analysis of the density", "program": "our DFT code", "known_error": "In our tests on over 100 crystals, our DFT code's and VASP's mean charges of an element differed by 0.01 e in the median, and by about 0.3 e at most, in perchlorates, where our DFT code's match a calculation with all the electrons."}, "notes": ["Sites are numbered by element in the order of the structure's list, and are given only where an element's atoms differ by 0.05 e or more.", "A Bader charge is not an oxidation state: in a salt it's usually smaller, and in an alloy it also counts how the atoms share the space.", "Our own script averages the atoms' charges, and gives any maximum of the density on a bond between two like atoms of a non-metal or metalloid to those atoms.", "Electrons between the atoms, as in an electride, count as an atom's unless the density has a maximum there.", "The values leave out spin–orbit coupling."], "structure": {"cell": {"a": 10.693, "c": 3.718}, "sites": [["Nb", "2a", 0, 0, 0], ["Nb", "8h", 0.314, 0.3788, 0], ["Au", "8h", 0.1145, 0.6002, 0], ["Si", "8h", 0.0586, 0.2383, 0]], "relaxed_in": "r²SCAN", "starting_structure": "a guess, made by putting other elements into another crystal's structure, and relaxing or resizing it with learned potentials"}, "values": {"mean_charges_e": {"Nb": 0.98, "Au": -0.91, "Si": -0.31}, "charges_of_unlike_sites_e": {"Nb1": 0.74, "Nb2": 1.04}, "mean_basin_volumes_Å3": {"Nb": 15.1, "Au": 19.7, "Si": 14.5}}, "ground_state": {"method": "r²SCAN", "program": "our DFT code", "energy_above_hull_meV_per_atom": 60, "magnetic_order": "none"}, "run_times": {"this_property": ["Our DFT code, r²SCAN single point with Bader charges (13 atoms, 648 k-points): 25 s on 16 vCPUs (Intel Xeon)."]}}